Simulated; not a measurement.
{"series": "Wet etching by water, helped by F⁻, with 3 further water molecules: Si–NH₂, with NH₂ or OH on the centre", "what_changes": "the number of OH groups on the centre", "about": "These values are gathered from the members' own records, and the series may have further members that aren't given here. A pair of members is compared in the methods that have both. The methods disagree on it if two put it in opposite orders, each by more than any stated margin, and it's otherwise too close to tell if one is within that margin. Signs are counted likewise. A percentage is null where the mean size is within the margin. Agreement between methods doesn't show that they're right.", "quantities": [{"quantity": "the free-energy barrier at 25 °C, in kJ/mol, as the largest rise from the separate reactants, their complex or an intermediate", "methods_and_checks": ["Each cluster is a free molecule, whose name gives the bond that breaks after a dash, or as atoms 1 and 2 of its SMILES, and one step's rate isn't a film's etch rate. The functionals' values are def2-TZVPD single points by PySCF 2.15.1, in SMD water unless another continuum is named, on B3LYP-D4's structures, which a learned potential proposed, and with B3LYP-D4's vibrations. Any CCSD(T) is Psi4 1.11's DLPNO, with MP2's correction to the basis limit and ωB97M-V's solvation. The separate reactants are the cluster alone, and the etchant with its waters, each at 1 mol/L but for water, which is pure. Every method's barrier is along the path whose top is the lowest found by ωB97M-V, though it may start from a minimum beside that path, and every method's highest free energy is on that same path, which needn't be the lowest by the other methods. These calculations missed their check against measurements. ωB97M-V's barriers are 13 kJ/mol (17%) off on average for molecules in water, and order 49 of 53 clearly different pairs rightly, but its differences are about as far off as the measured ones are large. Against films' etch rates it's 27 kJ/mol (30%) off for Si, Ge and their compounds, and 44 (54%) too low for metals' oxides. It orders only 24 of 35 clear pairs of films rightly, and wrongly makes nitride faster than silica in dilute HF, and Ge slower than Si in H₂O₂.", "Water's own path also runs in such a bath, so a barrier above water's doesn't mean that this etchant slows the step."], "members": [{"member": "Si(NH₂)₃–NH₂", "note": "Associative.", "ωB97M-V": 110.5, "PBE0-D3(BJ)": 104.3, "r²SCAN-D4": 96.0, "LC-ωPBE-D3(BJ)": 111.0, "CCSD(T)": 120.9, "ωB97M-V in C-PCM": 115.1}, {"member": "Si(OH)₃–NH₂", "note": "Associative. Its record lists a doubt.", "ωB97M-V": 75.8, "CCSD(T)": 79.9, "ωB97M-V in C-PCM": 69.6}]}, {"quantity": "the path's highest free energy above the separate reactants at 25 °C, in kJ/mol", "methods_and_checks": ["Each cluster is a free molecule, whose name gives the bond that breaks after a dash, or as atoms 1 and 2 of its SMILES, and one step's rate isn't a film's etch rate. The functionals' values are def2-TZVPD single points by PySCF 2.15.1, in SMD water unless another continuum is named, on B3LYP-D4's structures, which a learned potential proposed, and with B3LYP-D4's vibrations. Any CCSD(T) is Psi4 1.11's DLPNO, with MP2's correction to the basis limit and ωB97M-V's solvation. The separate reactants are the cluster alone, and the etchant with its waters, each at 1 mol/L but for water, which is pure. Every method's barrier is along the path whose top is the lowest found by ωB97M-V, though it may start from a minimum beside that path, and every method's highest free energy is on that same path, which needn't be the lowest by the other methods. These calculations missed their check against measurements. ωB97M-V's barriers are 13 kJ/mol (17%) off on average for molecules in water, and order 49 of 53 clearly different pairs rightly, but its differences are about as far off as the measured ones are large. Against films' etch rates it's 27 kJ/mol (30%) off for Si, Ge and their compounds, and 44 (54%) too low for metals' oxides. It orders only 24 of 35 clear pairs of films rightly, and wrongly makes nitride faster than silica in dilute HF, and Ge slower than Si in H₂O₂.", "Water's own path also runs in such a bath, so a barrier above water's doesn't mean that this etchant slows the step."], "members": [{"member": "Si(NH₂)₃–NH₂", "ωB97M-V": 110.5, "PBE0-D3(BJ)": 104.3, "r²SCAN-D4": 96.0, "LC-ωPBE-D3(BJ)": 111.0, "CCSD(T)": 120.9, "ωB97M-V in C-PCM": 115.1}, {"member": "Si(OH)₃–NH₂", "ωB97M-V": 75.8, "CCSD(T)": 79.9, "ωB97M-V in C-PCM": 69.6}]}]}